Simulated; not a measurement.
{"series": "Ordered monolayers: R = phenyl; bare Rh(111); 4.02 molecules per nm²", "what_changes": "the head", "about": "These values are gathered from the members' own records, and the series may have further members that aren't given here. A pair of members is compared in the methods that have both. The methods disagree on it if two put it in opposite orders, each by more than any stated margin, and it's otherwise too close to tell if one is within that margin. Signs are counted likewise. A percentage is null where the mean size is within the margin. Agreement between methods doesn't show that they're right.", "quantities": [{"quantity": "the energy of the equation, per molecule, in eV", "methods_and_checks": ["Plane-wave PAW DFT in VASP 6.6.1, at 0 K with no vibrations. rev-vdW-DF2 relaxed the structures, and r²SCAN+rVV10, optB88-vdW and BEEF-vdW are single points on those. These calculations missed our marks against measured monolayers, as their changes of work function are off by 69 to 87%, mostly too negative, and their energies are unchecked. A second, harder search of 55 random layers found a packing over 0.1 eV lower for 3 of them, by up to 0.3 eV (16%). It moved their changes of work function, which depend strongly on the packing, by about 0.14 eV (12%) on average, and by up to 1.6 eV."], "members": [{"member": "R–COOH → RCOO* + ½ H₂", "note": "This layer is overcrowded: in rev-vdW-DF2 that of 3.22 per nm², at -1.75 eV a molecule, is lower even per area.", "rev-vdW-DF2": -1.2, "r²SCAN+rVV10": -1.42, "optB88-vdW": -1.41, "BEEF-vdW": -0.9}, {"member": "R–C≡CH → RCC* + ½ H₂", "rev-vdW-DF2": -2.41, "r²SCAN+rVV10": -2.66, "optB88-vdW": -2.38, "BEEF-vdW": -1.81}, {"member": "R–NH₂ → RNH₂*", "note": "Not every molecule has a bond to the face, going by distances. A ring has leant over, and binds the metal through its own carbons, so its values are unlike an upright layer's, which in BEEF-vdW is often the lower.", "rev-vdW-DF2": -1.62, "r²SCAN+rVV10": -1.86, "optB88-vdW": -1.58, "BEEF-vdW": -0.8}, {"member": "R–OH → RO* + ½ H₂", "note": "A ring has leant over, and binds the metal through its own carbons, so its values are unlike an upright layer's, which in BEEF-vdW is often the lower.", "rev-vdW-DF2": -1.21, "r²SCAN+rVV10": -1.44, "optB88-vdW": -1.22, "BEEF-vdW": -0.42}, {"member": "R–PO(OH)₂ → RPO₃* + H₂", "rev-vdW-DF2": -1.19, "r²SCAN+rVV10": -1.44, "optB88-vdW": -1.42, "BEEF-vdW": -0.68}, {"member": "R–PO(OH)₂ → RPO₃H* + ½ H₂", "rev-vdW-DF2": -1.86, "r²SCAN+rVV10": -2.15, "optB88-vdW": -2.12, "BEEF-vdW": -1.33}, {"member": "R–SH → RS* + ½ H₂", "note": "This layer is overcrowded: in rev-vdW-DF2 that of 3.22 per nm², at -2.73 eV a molecule, is lower even per area. A ring has leant over, and binds the metal through its own carbons, so its values are unlike an upright layer's, which in BEEF-vdW is often the lower.", "rev-vdW-DF2": -2.17, "r²SCAN+rVV10": -2.43, "optB88-vdW": -2.12, "BEEF-vdW": -1.36}, {"member": "R–SO₃H → RSO₃* + ½ H₂", "note": "This layer is overcrowded: in rev-vdW-DF2 that of 3.22 per nm², at -1.99 eV a molecule, is lower even per area.", "rev-vdW-DF2": -1.48, "r²SCAN+rVV10": -1.84, "optB88-vdW": -1.71, "BEEF-vdW": -1.06}], "agreement": {"margin": 0.1, "all methods": {"on_each_member's_sign": {"agree": 8, "disagree": 0}, "on_each_pair's_order": {"agree": 22, "disagree": 1, "too_close_to_tell": 5}}, "r²SCAN+rVV10 against rev-vdW-DF2": {"on_each_member's_sign": {"agree": 8, "disagree": 0}, "on_each_pair's_order": {"agree": 24, "disagree": 0, "too_close_to_tell": 4}, "mean_difference": -0.263, "mean_absolute_difference_as_percent_of_the_mean_size": 16.0, "mean_absolute_difference_in_changes_between_members_as_percent_of_their_mean_size": 8.7}, "optB88-vdW against rev-vdW-DF2": {"on_each_member's_sign": {"agree": 8, "disagree": 0}, "on_each_pair's_order": {"agree": 23, "disagree": 1, "too_close_to_tell": 4}, "mean_difference": -0.102, "mean_absolute_difference_as_percent_of_the_mean_size": 8.1, "mean_absolute_difference_in_changes_between_members_as_percent_of_their_mean_size": 29.1}, "BEEF-vdW against rev-vdW-DF2": {"on_each_member's_sign": {"agree": 8, "disagree": 0}, "on_each_pair's_order": {"agree": 22, "disagree": 1, "too_close_to_tell": 5}, "mean_difference": 0.597, "mean_absolute_difference_as_percent_of_the_mean_size": 36.4, "mean_absolute_difference_in_changes_between_members_as_percent_of_their_mean_size": 42.0}}}, {"quantity": "the change of work function, in eV", "methods_and_checks": ["Plane-wave PAW DFT in VASP 6.6.1, at 0 K with no vibrations. rev-vdW-DF2 relaxed the structures, and r²SCAN+rVV10, optB88-vdW and BEEF-vdW are single points on those. These calculations missed our marks against measured monolayers, as their changes of work function are off by 69 to 87%, mostly too negative, and their energies are unchecked. A second, harder search of 55 random layers found a packing over 0.1 eV lower for 3 of them, by up to 0.3 eV (16%). It moved their changes of work function, which depend strongly on the packing, by about 0.14 eV (12%) on average, and by up to 1.6 eV."], "members": [{"member": "R–COOH → RCOO* + ½ H₂", "note": "This layer is overcrowded: in rev-vdW-DF2 that of 3.22 per nm², at -1.75 eV a molecule, is lower even per area.", "rev-vdW-DF2": -1.67, "r²SCAN+rVV10": -1.62, "optB88-vdW": -1.62, "BEEF-vdW": -1.48}, {"member": "R–C≡CH → RCC* + ½ H₂", "rev-vdW-DF2": -1.47, "r²SCAN+rVV10": -1.41, "optB88-vdW": -1.43, "BEEF-vdW": -1.29}, {"member": "R–NH₂ → RNH₂*", "note": "Not every molecule has a bond to the face, going by distances. A ring has leant over, and binds the metal through its own carbons, so its values are unlike an upright layer's, which in BEEF-vdW is often the lower.", "rev-vdW-DF2": -1.95, "r²SCAN+rVV10": -1.94, "optB88-vdW": -1.9, "BEEF-vdW": -1.79}, {"member": "R–OH → RO* + ½ H₂", "note": "A ring has leant over, and binds the metal through its own carbons, so its values are unlike an upright layer's, which in BEEF-vdW is often the lower.", "rev-vdW-DF2": -0.91, "r²SCAN+rVV10": -0.78, "optB88-vdW": -0.84, "BEEF-vdW": -0.69}, {"member": "R–PO(OH)₂ → RPO₃* + H₂", "rev-vdW-DF2": -1.25, "r²SCAN+rVV10": -1.05, "optB88-vdW": -1.15, "BEEF-vdW": -0.99}, {"member": "R–PO(OH)₂ → RPO₃H* + ½ H₂", "rev-vdW-DF2": -1.72, "r²SCAN+rVV10": -1.65, "optB88-vdW": -1.67, "BEEF-vdW": -1.5}, {"member": "R–SH → RS* + ½ H₂", "note": "This layer is overcrowded: in rev-vdW-DF2 that of 3.22 per nm², at -2.73 eV a molecule, is lower even per area. A ring has leant over, and binds the metal through its own carbons, so its values are unlike an upright layer's, which in BEEF-vdW is often the lower.", "rev-vdW-DF2": -1.89, "r²SCAN+rVV10": -1.85, "optB88-vdW": -1.86, "BEEF-vdW": -1.7}, {"member": "R–SO₃H → RSO₃* + ½ H₂", "note": "This layer is overcrowded: in rev-vdW-DF2 that of 3.22 per nm², at -1.99 eV a molecule, is lower even per area.", "rev-vdW-DF2": -2.66, "r²SCAN+rVV10": -2.63, "optB88-vdW": -2.61, "BEEF-vdW": -2.44}], "agreement": {"margin": 0.3, "all methods": {"on_each_member's_sign": {"agree": 8, "disagree": 0}, "on_each_pair's_order": {"agree": 18, "disagree": 0, "too_close_to_tell": 10}}, "r²SCAN+rVV10 against rev-vdW-DF2": {"on_each_member's_sign": {"agree": 8, "disagree": 0}, "on_each_pair's_order": {"agree": 18, "disagree": 0, "too_close_to_tell": 10}, "mean_difference": 0.0737, "mean_absolute_difference_as_percent_of_the_mean_size": 4.4, "mean_absolute_difference_in_changes_between_members_as_percent_of_their_mean_size": 11.3}, "optB88-vdW against rev-vdW-DF2": {"on_each_member's_sign": {"agree": 8, "disagree": 0}, "on_each_pair's_order": {"agree": 19, "disagree": 0, "too_close_to_tell": 9}, "mean_difference": 0.055, "mean_absolute_difference_as_percent_of_the_mean_size": 3.3, "mean_absolute_difference_in_changes_between_members_as_percent_of_their_mean_size": 3.8}, "BEEF-vdW against rev-vdW-DF2": {"on_each_member's_sign": {"agree": 8, "disagree": 0}, "on_each_pair's_order": {"agree": 18, "disagree": 0, "too_close_to_tell": 10}, "mean_difference": 0.205, "mean_absolute_difference_as_percent_of_the_mean_size": 12.1, "mean_absolute_difference_in_changes_between_members_as_percent_of_their_mean_size": 6.0}}}]}